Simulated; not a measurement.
{"material": "amorphous Si₉₁Al₉ oxynitride with 36% N", "family": "silicate, aluminate and oxynitride glasses", "design": {"Al": 9, "Mg": 0, "Sr": 0, "La": 0, "Y": 0, "Sc": 0, "Ta": 0, "Ti": 0, "nitrogen": 36}, "nominal_atomic_percent": {"Si": 34.25, "Al": 3.39, "O": 39.91, "N": 22.45}, "method": "One small cell of this glass, which a learned potential quenched from the melt. r²SCAN in the DFT code relaxed the atoms without spin, in a cell whose volume the potential had set, and HSE06 was run on the result. A gap lies between a cell's highest filled and lowest empty levels at Γ, so tail and defect states count. The formation energy is from the elements' crystals and O₂ and N₂ molecules, with no correction. The quench is many orders of magnitude faster than any real melt's, and the glass has no hydrogen or pores, so a deposited film may be denser or lighter. This composition may crystallise, unmix or lose nitrogen when it is really melted.", "check_against_measurements": "None of these values has been checked against measurements.", "atoms_in_the_cell": {"Al": 3, "N": 17, "O": 31, "Si": 26}, "shows_crystalline_order": false, "formation_energy_ev_per_atom": -2.147, "r2scan_gap_ev": 3.392, "hse06_gap_ev": 4.333, "relaxation": {"converged": true, "steps": 5, "energy_change_ev": -0.107, "largest_force_left_ev_per_angstrom": 0.051}, "structure_from_the_learned_potential": {"cubic_cell_side_angstrom": 9.929, "positions_angstrom": {"Al": [[4.535, 9.223, 4.384], [9.0, 9.036, 8.785], [0.845, 7.086, 7.748]], "N": [[4.824, 7.455, 7.67], [9.294, 0.848, 8.576], [7.638, 1.669, 6.27], [5.044, 8.94, 0.128], [2.935, 9.719, 8.371], [2.762, 2.551, 7.581], [0.531, 1.629, 5.94], [9.484, 3.187, 8.044], [5.829, 0.172, 8.054], [3.656, 5.29, 6.102], [5.915, 3.382, 4.744], [1.264, 0.944, 3.225], [8.755, 2.306, 3.787], [5.088, 0.854, 5.305], [1.322, 3.471, 2.556], [4.047, 2.108, 2.691], [1.127, 4.301, 6.002]], "O": [[9.363, 4.899, 2.918], [1.442, 7.019, 6.066], [2.379, 6.483, 8.413], [7.223, 8.24, 6.224], [9.504, 5.859, 7.706], [1.176, 6.076, 1.354], [8.728, 7.005, 4.485], [4.485, 5.139, 3.649], [9.162, 2.764, 0.955], [7.706, 9.219, 9.923], [9.482, 8.381, 7.124], [2.795, 9.054, 4.228], [9.197, 9.521, 4.716], [1.924, 5.831, 3.868], [8.685, 7.034, 1.716], [5.277, 9.105, 2.8], [0.64, 8.466, 2.367], [6.157, 1.476, 0.756], [0.236, 7.905, 9.558], [6.223, 5.767, 5.988], [8.383, 4.207, 5.798], [3.974, 2.406, 9.73], [2.931, 2.618, 4.779], [4.371, 4.792, 8.59], [2.949, 8.889, 1.665], [5.459, 2.706, 7.418], [1.437, 1.847, 9.837], [6.86, 5.677, 2.891], [4.706, 6.72, 1.597], [5.381, 4.049, 1.386], [5.004, 7.733, 5.018]], "Si": [[2.592, 1.315, 8.804], [0.253, 7.432, 1.189], [4.946, 2.478, 1.217], [9.515, 3.138, 2.502], [2.061, 5.669, 5.501], [9.806, 2.226, 9.447], [9.878, 1.039, 4.415], [3.762, 6.073, 7.723], [9.145, 1.719, 7.14], [4.196, 3.248, 8.231], [6.324, 0.073, 9.753], [9.573, 4.482, 6.929], [5.86, 7.354, 6.29], [2.359, 2.26, 3.145], [7.628, 2.949, 5.088], [1.172, 5.155, 2.66], [5.092, 4.941, 5.157], [5.348, 5.42, 2.311], [4.452, 9.0, 8.445], [6.004, 1.253, 6.764], [8.737, 8.244, 5.622], [1.945, 9.274, 2.897], [4.516, 8.37, 1.597], [8.32, 6.282, 3.086], [1.831, 2.76, 6.161], [4.706, 2.2, 4.362]]}}, "structure_relaxed_by_dft": {"cubic_cell_side_angstrom": 9.929, "positions_angstrom": {"Al": [[4.535, 9.209, 4.377], [9.0, 9.045, 8.801], [0.848, 7.1, 7.722]], "N": [[4.821, 7.456, 7.662], [9.282, 0.856, 8.576], [7.63, 1.676, 6.284], [5.054, 8.931, 0.128], [2.943, 9.71, 8.4], [2.751, 2.54, 7.579], [0.514, 1.626, 5.936], [9.506, 3.202, 8.029], [5.831, 0.172, 8.063], [3.665, 5.314, 6.109], [5.905, 3.385, 4.756], [1.25, 0.939, 3.212], [8.743, 2.305, 3.787], [5.085, 0.842, 5.305], [1.339, 3.471, 2.56], [4.043, 2.089, 2.696], [1.138, 4.313, 6.009]], "O": [[9.377, 4.88, 2.924], [1.441, 7.031, 6.042], [2.363, 6.476, 8.392], [7.226, 8.237, 6.237], [9.494, 5.885, 7.667], [1.184, 6.072, 1.349], [8.721, 7.001, 4.481], [4.501, 5.179, 3.655], [9.169, 2.776, 0.959], [7.714, 9.221, 0.015], [9.506, 8.401, 7.116], [2.795, 9.067, 4.222], [9.162, 9.526, 4.71], [1.946, 5.827, 3.863], [8.692, 7.01, 1.709], [5.27, 9.118, 2.794], [0.636, 8.455, 2.378], [6.147, 1.473, 0.767], [0.233, 7.902, 9.562], [6.237, 5.773, 5.978], [8.401, 4.196, 5.777], [3.97, 2.415, 9.724], [2.922, 2.597, 4.778], [4.357, 4.799, 8.604], [2.94, 8.87, 1.649], [5.448, 2.71, 7.416], [1.431, 1.835, 9.837], [6.869, 5.669, 2.898], [4.718, 6.718, 1.599], [5.384, 4.039, 1.41], [5.011, 7.724, 5.015]], "Si": [[2.584, 1.3, 8.805], [0.254, 7.426, 1.19], [4.939, 2.474, 1.202], [9.529, 3.13, 2.503], [2.067, 5.678, 5.502], [9.808, 2.237, 9.437], [9.87, 1.033, 4.411], [3.765, 6.082, 7.74], [9.138, 1.733, 7.146], [4.176, 3.256, 8.223], [6.325, 0.064, 9.758], [9.578, 4.499, 6.922], [5.86, 7.349, 6.285], [2.36, 2.25, 3.148], [7.617, 2.947, 5.099], [1.185, 5.154, 2.666], [5.09, 4.959, 5.165], [5.357, 5.429, 2.31], [4.459, 8.998, 8.45], [5.991, 1.255, 6.775], [8.73, 8.241, 5.628], [1.955, 9.256, 2.888], [4.518, 8.379, 1.594], [8.328, 6.27, 3.087], [1.817, 2.76, 6.168], [4.708, 2.185, 4.374]]}}, "run_times": ["a learned potential's quench at 7 K/ps in LAMMPS, 4 melts to a run, 4 runs (396 to 401 atoms): 4,879 to 5,026 s each on 4 vCPUs (AMD EPYC).", "a learned potential's quench of 6 small cells in LAMMPS (80 atoms): 250 s on 4 vCPUs (AMD EPYC).", "r²SCAN relaxation, 6 runs (77 to 82 atoms): 13 to 46 s each on 16 vCPUs (AMD EPYC, Intel Xeon).", "r²SCAN single point, 6 runs (77 to 82 atoms): 5 to 6 s each on 16 vCPUs (AMD EPYC).", "HSE06 single point, 6 runs (77 to 82 atoms): 10 to 42 s each on 16 vCPUs (AMD EPYC, Intel Xeon)."]}